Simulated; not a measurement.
{"formula": "AgAsO4", "space_group": "C2/c", "property": "phonon spectrum", "method": {"name": "harmonic phonons by finite displacements in r²SCAN", "program": "The DFT code for the forces and phonopy 4.13 for the interpolation, with our own scripts for the force constants and sums", "known_error": "In our tests of r²SCAN on insulators without moments, the highest optical frequency at Γ, without any longitudinal shift, was typically 1.3% from the measured one (91 crystals) and the entropy at 298 K 1.2% (62), with nine in ten within about 6 and 4%, but one soft polar mode was 30% too low."}, "notes": ["The force constants are from frozen waves at 6 distinct wavevectors, on a superlattice that is at least 9 Å across. One further wave was calculated apart, and the interpolation doesn't use it.", "The LO–TO splitting is from Born charges and ε∞ found by perturbation theory with r²SCAN.", "The optical frequencies at Γ are without the shift of the longitudinal modes.", "The sums over the modes are given whether or not the crystal survives to each temperature, and leave out anharmonicity and thermal expansion.", "An instability between the calculated wavevectors could be missed, as could a weak one to a uniform strain.", "The Debye temperature is that of a Debye spectrum with the same mean frequency, and can lie far from the usual one, which rests on the sound waves.", "The dispersion's lines are in the reciprocal axes of the conventional cell, and run from Γ up to the wave that doubles the primitive cell. A point with * is interpolated, which is least sure for the lowest branches, and can make a real mode imaginary. At ζ = 0 the longitudinal modes have their shift for that direction. On a superlattice under 10 Å across, a low mode with * can be off by half or more, as one was in our test of HfVGe. Here the interpolation may well make the lowest modes too soft.", "Wavevectors q are in the reciprocal axes of the conventional cell.", "The remaining notes are on the crystal's structure and ground state.", "In our tests on oxides and fluorides of Cu or Ag that is beyond divalent, the gap in r²SCAN was typically 45 to 65% narrower than HSE06's, which may itself be too wide."], "caution": "Some of these results are doubtful; see the notes after them.", "structure": {"cell": {"a": 8.076, "b": 5.848, "c": 7.663, "beta": 96.52}, "sites": [["Ag", "4c", 0.25, 0.25, 0], ["As", "4e", 0, 0.0721, 0.25], ["O", "8f", 0.0197, 0.2355, 0.0696], ["O", "8f", 0.1817, 0.0764, 0.7803]], "relaxed_in": "r²SCAN", "starting_structure": "a guess, made by putting other elements into another crystal's structure, and relaxing or resizing it with learned potentials"}, "values": {"has_imaginary_modes": false, "highest_frequency_cm-1": 866, "optical_frequencies_at_gamma_cm-1": [95, 116, 118, 121, 146, 178, 200, 204, 208, 234, 240, 270, 273, 277, 286, 307, 315, 420, 493, 500, 506, 506, 527, 570, 572, 749, 752, 770, 791, 794, 801, 813, 838], "highest_longitudinal_frequency_at_gamma_cm-1": 866, "frequencies_at_zone_boundary_cm-1": {"q = (1/2, 1/2, 0)": [34, 59, 77, 83, 94, 129, 149, 157, 174, 176, 197, 197, 232, 238, 266, 269, 275, 289, 291, 343, 440, 447, 485, 493, 549, 553, 572, 575, 758, 758, 780, 783, 807, 808, 830, 841], "q = (0, 0, 1/2)": [35, 35, 77, 77, 86, 86, 153, 153, 180, 180, 220, 220, 231, 231, 268, 268, 292, 292, 308, 308, 449, 449, 495, 495, 554, 554, 560, 560, 756, 756, 787, 787, 808, 808, 843, 843], "q = (1/2, 1/2, 1/2)": [36, 61, 76, 87, 104, 129, 132, 162, 172, 192, 197, 204, 220, 237, 253, 256, 276, 293, 306, 339, 416, 482, 498, 508, 517, 546, 569, 583, 751, 756, 777, 792, 804, 814, 817, 846], "q = (1, 0, 0)": [40, 78, 94, 101, 117, 118, 121, 164, 179, 188, 194, 202, 210, 210, 247, 252, 271, 290, 319, 348, 412, 466, 486, 517, 533, 566, 571, 581, 752, 758, 777, 792, 799, 815, 818, 850], "q = (1, 0, 1/2)": [56, 56, 84, 84, 133, 133, 152, 152, 166, 166, 205, 205, 225, 225, 230, 230, 282, 282, 338, 338, 438, 438, 492, 492, 557, 557, 576, 576, 759, 759, 777, 777, 809, 809, 834, 834]}, "dispersion_cm-1": {"(ζ, 0, 0)": {"ζ = 0": [0, 0, 0, 98, 116, 118, 121, 146, 178, 201, 204, 208, 234, 240, 270, 277, 278, 286, 308, 315, 420, 493, 500, 506, 506, 532, 570, 603, 749, 759, 770, 794, 801, 813, 838, 861], "ζ = 1/2*": [46, 56, 73, 74, 111, 123, 136, 159, 162, 186, 191, 195, 239, 239, 256, 269, 275, 281, 304, 337, 436, 441, 506, 514, 519, 553, 572, 594, 755, 758, 774, 788, 807, 811, 827, 854], "ζ = 1": [40, 78, 94, 101, 117, 118, 121, 164, 179, 188, 194, 202, 210, 210, 247, 252, 271, 290, 319, 348, 412, 466, 486, 517, 533, 566, 571, 581, 752, 758, 777, 792, 799, 815, 818, 850]}, "(0, ζ, 0)": {"ζ = 0": [0, 0, 0, 95, 116, 118, 121, 148, 178, 200, 204, 208, 234, 248, 270, 273, 279, 301, 307, 315, 420, 493, 500, 506, 511, 527, 570, 572, 752, 770, 791, 794, 801, 805, 832, 838], "ζ = 1/2*": [18, 62, 64, 95, 109, 110, 124, 173, 178, 185, 198, 219, 224, 228, 254, 260, 279, 293, 303, 340, 436, 452, 479, 508, 548, 548, 564, 574, 758, 760, 787, 795, 796, 805, 827, 837], "ζ = 1": [40, 78, 94, 101, 117, 118, 121, 164, 179, 188, 194, 202, 210, 210, 247, 252, 271, 290, 319, 348, 412, 466, 486, 517, 533, 566, 571, 581, 752, 758, 777, 792, 799, 815, 818, 850]}, "(0, 0, ζ)": {"ζ = 0": [0, 0, 0, 95, 116, 118, 121, 146, 178, 202, 204, 211, 234, 240, 270, 273, 277, 286, 315, 317, 420, 493, 500, 506, 506, 539, 570, 576, 749, 770, 776, 794, 801, 813, 838, 848], "ζ = 1/4*": [20, 28, 41, 82, 99, 117, 134, 147, 180, 198, 208, 212, 236, 237, 264, 271, 286, 292, 306, 317, 428, 475, 494, 498, 534, 545, 566, 572, 751, 764, 781, 792, 803, 812, 839, 847], "ζ = 1/2": [35, 35, 77, 77, 86, 86, 153, 153, 180, 180, 220, 220, 231, 231, 268, 268, 292, 292, 308, 308, 449, 449, 495, 495, 554, 554, 560, 560, 756, 756, 787, 787, 808, 808, 843, 843]}}, "density_of_states": {"bin_width_cm-1": 50, "percent_of_modes": [4, 8, 8, 11, 10, 10, 5, 0, 3, 5, 6, 8, 0, 0, 0, 11, 11, 0]}, "mean_frequency_cm-1": 395, "mean_frequency_by_element_cm-1": {"Ag": 196, "As": 308, "O": 466}, "debye_temperature_of_the_mean_frequency_K": 757, "widest_gap_cm-1": 145, "branch_groups": [{"branches": 20, "range_cm-1": [0, 348], "kinetic_energy_percent": {"O": 51, "Ag": 26, "As": 23}}, {"branches": 8, "range_cm-1": [412, 604], "kinetic_energy_percent": {"O": 85}}, {"branches": 8, "range_cm-1": [749, 866], "kinetic_energy_percent": {"O": 87, "As": 12}}], "zero_point_energy_meV_per_atom": 73.4, "vibrational_free_energy_meV_per_atom": {"50 K": 73, "100 K": 71, "200 K": 60, "298 K": 43, "600 K": -45, "1000 K": -216}, "vibrational_entropy_J_per_K_mol_atoms": {"50 K": 2.2, "100 K": 6.2, "200 K": 13.9, "298 K": 20.4, "600 K": 34.8, "1000 K": 46.8}, "isochoric_heat_capacity_J_per_K_mol_atoms": {"50 K": 3.6, "100 K": 8.2, "200 K": 14.3, "298 K": 18.0, "600 K": 22.6, "1000 K": 24.0}, "isochoric_specific_heat_at_298_K_J_per_g_K": 0.439, "mean_on_site_force_constant_N_per_m": {"Ag": 403, "As": 687, "O": 265}, "rms_displacement_along_one_axis_at_298_K_Å": null, "rms_displacement_along_one_axis_at_0_K_Å": null, "rms_displacement_by_axis_at_298_K_Å": null}, "ground_state": {"method": "r²SCAN", "program": "dft", "energy_above_hull_meV_per_atom": 75, "magnetic_order": "none"}, "notes_on_the_results": {"notes": ["No mode is imaginary at the wavevectors that were calculated. Between them the interpolation dips to 20i cm⁻¹ in a few modes, which is probably its own error. Calculated directly at q = (1/4, 0, 1/4), where it gave 20i, the lowest mode is 31 cm⁻¹. At its other dips, calculated directly, the lowest mode is 24 cm⁻¹ at q = (0, 1/4, 0).", "The zone's boundary is listed only where a wave doubles the cell. The softest mode there has 40% of its kinetic energy on As, 34% on O and 26% on Ag. O moves furthest.", "The displacements are unsettled and may be far off, and the sums at 50 to 200 K are less sure than the rest, since they rest on the longest waves, which the interpolation makes too soft."]}, "run_times": {"this_property": ["r²SCAN single point, 24 runs (12 atoms): from 16 s (128 k-points) to 48 s (144 k-points) on 4 vCPUs (AMD EPYC), summing to 11 min.", "r²SCAN single point, 87 runs: from 12 s (24 atoms, 64 k-points) to 85 s (96 atoms, 18 k-points) on 16 vCPUs (AMD EPYC), summing to 42 min.", "r²SCAN DFPT permittivity and Born charges with their ground state (12 atoms, 96 k-points, further k-points of its own for the field's response): 20 s on 16 vCPUs (AMD EPYC).", "phonopy, phonon spectrum and thermal properties from given force constants (12 atoms): 4 s on 4 vCPUs (AMD EPYC).", "phonopy, phonon density of states from given force constants (12 atoms): 2 s on 4 vCPUs (AMD EPYC).", "phonopy, phonon dispersion from given force constants (12 atoms): 2 s on 4 vCPUs (AMD EPYC).", "Together these used 12 vCPU-hours."]}}